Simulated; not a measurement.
{"series": "added H (3/4 for each (1×1) cell), on bare (100) faces of the class: metallic nitride", "what_changes": "the material, and with it the slab's cell and thickness", "about": "These values are gathered from the members' own records, and the series may have further members that aren't given here. A pair of members is compared in the methods that have both. The methods disagree on it if two put it in opposite orders, each by more than any stated margin, and it's otherwise too close to tell if one is within that margin. Signs are counted likewise. A percentage is null where the mean size is within the margin. Agreement between methods doesn't show that they're right.", "quantities": [{"quantity": "the mean energy of 1/2 H₂(g) → H(surface), in eV", "methods_and_checks": [{"for": ["bare HfN(100), at 7.4 per nm²", "bare NbN(100), at 7.7 per nm²", "bare TiN(100), at 8.4 per nm²", "bare VN(100), at 9.0 per nm²", "bare ZrN(100), at 7.2 per nm²"], "about": "r²SCAN+rVV10, on the lowest structures that a search on learned potentials and DFT's relaxations found. A mean or a change counts from the starting surface. RPBE and rev-vdW-DF2 are single points on the r²SCAN+rVV10 structures and lattice, and of those only rev-vdW-DF2 has dispersion. The cell keeps the untreated lattice, so a modified layer can be strained. Energies have no zero-point, thermal or spin–orbit terms, and none is a barrier. These values haven't been checked against measurements."}, {"for": ["bare cubic TaN(100), at 7.8 per nm²"], "about": "r²SCAN+rVV10, on the lowest structures that a search on learned potentials and DFT's relaxations found. A mean or a change counts from the starting surface. RPBE and rev-vdW-DF2 are single points on the r²SCAN+rVV10 structures and lattice, and of those only rev-vdW-DF2 has dispersion. The cell keeps the untreated lattice, so a modified layer can be strained. Energies have no zero-point, thermal or spin–orbit terms, and none is a barrier. These values haven't been checked against measurements. "}], "members": [{"member": "bare HfN(100), at 7.4 per nm²", "note": "Back bonds broken in the cell: 1. Added atoms that lie beneath a neighbour: 0. Its own record lists a doubt.", "r²SCAN+rVV10": -0.39, "RPBE": -0.14, "rev-vdW-DF2": -0.22}, {"member": "bare NbN(100), at 7.7 per nm²", "note": "Back bonds broken in the cell: 5. Added atoms that lie beneath a neighbour, other than H on N, O or a halogen: 0. New bonds among the surface's own atoms: 1 Nb–N. Formed, and still on the surface: 1 NH₃ (1 bonded to an atom of the surface).", "r²SCAN+rVV10": -0.1, "RPBE": 0.03, "rev-vdW-DF2": -0.04}, {"member": "bare TiN(100), at 8.4 per nm²", "note": "Back bonds broken in the cell: 4. Added atoms that lie beneath a neighbour, other than H on N, O or a halogen: 0. Formed, and still on the surface: 1 NH₃ (1 bonded to an atom of the surface).", "r²SCAN+rVV10": 0.02, "RPBE": 0.12, "rev-vdW-DF2": 0.06}, {"member": "bare VN(100), at 9.0 per nm²", "note": "Back bonds broken in the cell: 7. Added atoms that lie beneath a neighbour, other than H on N, O or a halogen: 0. Its own record lists a doubt.", "r²SCAN+rVV10": -0.06, "RPBE": -0.04, "rev-vdW-DF2": -0.08}, {"member": "bare ZrN(100), at 7.2 per nm²", "note": "Back bonds broken in the cell: 1. Added atoms that lie beneath a neighbour: 0.", "r²SCAN+rVV10": -0.13, "RPBE": 0.14, "rev-vdW-DF2": 0.02}, {"member": "bare cubic TaN(100), at 7.8 per nm²", "note": "Back bonds broken in the cell: 8. Added atoms that lie beneath a neighbour, other than H on N, O or a halogen: 0. Atoms other than H, N, O, S and halogens that lie over 1.2 Å from the starting places that they best match: 1 Ta (up to 3.8 Å; 1 lifted by over 1.5 Å, and at most 3.8). Its own record lists a doubt.", "r²SCAN+rVV10": -0.36, "RPBE": -0.29, "rev-vdW-DF2": -0.24}], "agreement": {"margin": 0.03, "all methods": {"on_each_member's_sign": {"agree": 3, "disagree": 1, "too_close_to_tell": 2}, "on_each_pair's_order": {"agree": 10, "disagree": 2, "too_close_to_tell": 3}}, "RPBE against r²SCAN+rVV10": {"on_each_member's_sign": {"agree": 3, "disagree": 1, "too_close_to_tell": 2}, "on_each_pair's_order": {"agree": 10, "disagree": 2, "too_close_to_tell": 3}, "mean_difference": 0.14, "mean_absolute_difference_as_percent_of_the_mean_size": 79.2, "mean_absolute_difference_in_changes_between_members_as_percent_of_their_mean_size": 61.1}, "rev-vdW-DF2 against r²SCAN+rVV10": {"on_each_member's_sign": {"agree": 4, "disagree": 0, "too_close_to_tell": 2}, "on_each_pair's_order": {"agree": 11, "disagree": 2, "too_close_to_tell": 2}, "mean_difference": 0.0867, "mean_absolute_difference_as_percent_of_the_mean_size": 52.8, "mean_absolute_difference_in_changes_between_members_as_percent_of_their_mean_size": 45.0}}}, {"quantity": "the change of the work function, in eV", "methods_and_checks": [{"for": ["bare HfN(100), at 7.4 per nm²", "bare NbN(100), at 7.7 per nm²", "bare TiN(100), at 8.4 per nm²", "bare VN(100), at 9.0 per nm²", "bare ZrN(100), at 7.2 per nm²"], "about": "r²SCAN+rVV10, on the lowest structures that a search on learned potentials and DFT's relaxations found. A mean or a change counts from the starting surface. RPBE and rev-vdW-DF2 are single points on the r²SCAN+rVV10 structures and lattice, and of those only rev-vdW-DF2 has dispersion. The cell keeps the untreated lattice, so a modified layer can be strained. Energies have no zero-point, thermal or spin–orbit terms, and none is a barrier. These values haven't been checked against measurements. A rebuilt layer's shift of levels depends on the structure that its search ended in, which all the methods share. In 76 such layers a second search moved it by a mean 22% (0.24 eV) in r²SCAN+rVV10, and by up to 2 eV, with a change of sign. It moved 78 plain overlayers' shifts by a mean 4%, and seven of those by 0.05 to 0.5 eV."}, {"for": ["bare cubic TaN(100), at 7.8 per nm²"], "about": "r²SCAN+rVV10, on the lowest structures that a search on learned potentials and DFT's relaxations found. A mean or a change counts from the starting surface. RPBE and rev-vdW-DF2 are single points on the r²SCAN+rVV10 structures and lattice, and of those only rev-vdW-DF2 has dispersion. The cell keeps the untreated lattice, so a modified layer can be strained. Energies have no zero-point, thermal or spin–orbit terms, and none is a barrier. These values haven't been checked against measurements. A rebuilt layer's shift of levels depends on the structure that its search ended in, which all the methods share. In 76 such layers a second search moved it by a mean 22% (0.24 eV) in r²SCAN+rVV10, and by up to 2 eV, with a change of sign. It moved 78 plain overlayers' shifts by a mean 4%, and seven of those by 0.05 to 0.5 eV."}], "members": [{"member": "bare HfN(100), at 7.4 per nm²", "note": "Its own record lists a doubt.", "r²SCAN+rVV10": 1.89, "RPBE": 1.98, "rev-vdW-DF2": 1.77}, {"member": "bare NbN(100), at 7.7 per nm²", "r²SCAN+rVV10": -0.18, "RPBE": -0.15, "rev-vdW-DF2": -0.25}, {"member": "bare TiN(100), at 8.4 per nm²", "r²SCAN+rVV10": 0.56, "RPBE": 0.62, "rev-vdW-DF2": 0.48}, {"member": "bare VN(100), at 9.0 per nm²", "note": "Its own record lists a doubt.", "r²SCAN+rVV10": -0.51, "RPBE": -0.51, "rev-vdW-DF2": -0.61}, {"member": "bare ZrN(100), at 7.2 per nm²", "r²SCAN+rVV10": 1.86, "RPBE": 1.88, "rev-vdW-DF2": 1.69}, {"member": "bare cubic TaN(100), at 7.8 per nm²", "note": "Its own record lists a doubt.", "r²SCAN+rVV10": 0.38, "RPBE": 0.42, "rev-vdW-DF2": 0.26}], "agreement": {"margin": 0.03, "all methods": {"on_each_member's_sign": {"agree": 6, "disagree": 0}, "on_each_pair's_order": {"agree": 14, "disagree": 0, "too_close_to_tell": 1}}, "RPBE against r²SCAN+rVV10": {"on_each_member's_sign": {"agree": 6, "disagree": 0}, "on_each_pair's_order": {"agree": 14, "disagree": 0, "too_close_to_tell": 1}, "mean_difference": 0.04, "mean_absolute_difference_as_percent_of_the_mean_size": 4.5, "mean_absolute_difference_in_changes_between_members_as_percent_of_their_mean_size": 3.2}, "rev-vdW-DF2 against r²SCAN+rVV10": {"on_each_member's_sign": {"agree": 6, "disagree": 0}, "on_each_pair's_order": {"agree": 14, "disagree": 0, "too_close_to_tell": 1}, "mean_difference": -0.11, "mean_absolute_difference_as_percent_of_the_mean_size": 12.3, "mean_absolute_difference_in_changes_between_members_as_percent_of_their_mean_size": 3.5}}}]}